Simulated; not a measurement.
{"formula": "Fr4PtS", "space_group": "P4/mmm", "property": "effective masses", "method": {"name": "r²SCAN without spin–orbit coupling or phonons, as the bare bands' conductivity masses, averaged over each edge's carriers at 300 K", "program": "The DFT code and BoltzTraP2 26.3.1"}, "notes": ["A carrier's mass is the harmonic mean over directions.", "The distance to the next band is the least at one k-point, among the states within 0.1 eV of the edge.", "Spin–orbit coupling on its heavy atoms can change the masses markedly.", "The remaining notes are on the crystal's structure and ground state.", "Nearly all the compounds of Fr from which the hull is built are copies of like elements' compounds, so a missing competing phase is likelier than usual.", "In an intermetallic compound, boride, carbide or silicide of a transition metal, the gap in r²SCAN can be too wide as well as too narrow.", "With spin–orbit coupling a gap in r²SCAN is usually too narrow, so it needn't be nearer the real one than the gap without."], "caution": "Some of these results are doubtful; see the notes after them.", "structure": {"cell": {"a": 5.878, "c": 8.283}, "sites": [["Fr", "4i", 0, 0.5, 0.2493], ["Pt", "1a", 0, 0, 0], ["S", "1d", 0.5, 0.5, 0.5]], "relaxed_in": "r²SCAN", "starting_structure": "a guess, made by putting other elements into another crystal's structure, with its cell estimated from like compounds, by learned potentials and a fit to DFT's volumes"}, "values": {"electron_mass_mₑ": 0.34, "electron_masses_by_direction_mₑ": {"in the ab plane": 0.32, "along c": 0.41}, "electron_density_of_states_mass_mₑ": 0.34, "effective_density_of_conduction_states_at_300_K_per_cm3": 4.9e+18, "conduction_bottom_at": "Z", "distance_to_the_next_conduction_band_eV": 1.65, "hole_mass_mₑ": 6.6, "hole_masses_by_direction_mₑ": {"in the ab plane": 5.2, "along c": 13}, "hole_density_of_states_mass_mₑ": 12, "effective_density_of_valence_states_at_300_K_per_cm3": 1.1e+21, "valence_top_at": "X", "distance_to_the_next_valence_band_eV": 0.0}, "ground_state": {"method": "r²SCAN", "program": "dft", "energy_above_hull_meV_per_atom": 48, "magnetic_order": "none"}, "notes_on_the_results": {"notes": ["The valence band comes within 0.02 eV of its top at Z too.", "HSE06 puts the valence top at A, so the holes' masses may differ from these."], "on_the_method": {"known_error": "We have no test on bands as narrow as its holes', whose masses depend strongly on the functional, and whose real carriers often hop as small polarons, while in our tests the electrons' masses of 12 semiconductors were 8% off HSE06's."}}, "run_times": {"this_property": ["r²SCAN single point with band energies, 3 runs (6 atoms, 36 k-points): from 10 s (bands at 17 k-points) to 19 s (bands at 53 k-points) on 4 vCPUs (Intel Xeon), summing to 46 s.", "r²SCAN single point with band energies, 3 runs (6 atoms, 36 k-points): from 33 s (bands at 200 k-points) to 41 s (bands at 320 k-points) on 16 vCPUs (Intel Xeon), summing to 1.9 min.", "BoltzTraP2, band interpolation and Boltzmann transport (6 atoms, 7 bands, 272 irreducible k-points): 13 s on 4 vCPUs (Intel Xeon).", "Together these used 34 vCPU-minutes."]}}